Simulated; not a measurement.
{"series": "Pairs of La on a site of Zr with a defect on a site of O in monoclinic ZrO2, at the charge +1", "what_changes": "the partner", "about": "These values are gathered from the members' own records, and the series may have further members that aren't given here. A pair of members is compared in the methods that have both. The methods disagree on it if two put it in opposite orders, each by more than any stated margin, and it's otherwise too close to tell if one is within that margin. Signs are counted likewise. A percentage is null where the mean size is within the margin. Agreement between methods doesn't show that they're right.", "quantities": [{"quantity": "the relaxation volume with the Fermi level tied to the conduction band's edge, in Å³", "methods_and_checks": ["Plane-wave PAW DFT, from supercells' stresses, with each method on its own lattice. Against measurements, and as a share of their mean size, HSE06 missed the volumes of 12 dopants in Si, Ge, GaAs and diamond by 20% on average, the pressure shifts of 16 levels in Si, Ge, GaAs and InP by 19%, and the traceless dipoles of 6 defects in Si and diamond by 26%, with every clear sign right. Most of those levels' shifts are largely the band's own. No other host was checked, and so no oxide or nitride."], "members": [{"member": "N on a site of O", "HSE06": 15.6, "DD-r²SCAN": 17.2, "r²SCAN": 17.2}, {"member": "a vacancy of O", "HSE06": 7.8, "DD-r²SCAN": 7.6, "r²SCAN": 7.6}], "agreement": {"margin": 0.7, "all methods": {"on_each_member's_sign": {"agree": 2, "disagree": 0}, "on_each_pair's_order": {"agree": 1, "disagree": 0}}, "DD-r²SCAN against HSE06": {"on_each_member's_sign": {"agree": 2, "disagree": 0}, "on_each_pair's_order": {"agree": 1, "disagree": 0}, "mean_difference": 0.7, "mean_absolute_difference_as_percent_of_the_mean_size": 7.7, "mean_absolute_difference_in_changes_between_members_as_percent_of_their_mean_size": 23.1}, "r²SCAN against HSE06": {"on_each_member's_sign": {"agree": 2, "disagree": 0}, "on_each_pair's_order": {"agree": 1, "disagree": 0}, "mean_difference": 0.7, "mean_absolute_difference_as_percent_of_the_mean_size": 7.7, "mean_absolute_difference_in_changes_between_members_as_percent_of_their_mean_size": 23.1}}}]}